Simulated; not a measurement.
{"material": "I4/m Ga₂Te₅(101) on Cc Cu₂SiSe₃(010)", "family": "junctions of semiconductors and insulators", "design": {"substrate": "Cu2SiSe3", "film": "Ga2Te5", "fit": 1}, "method": "One abrupt interface between two stoichiometric slabs in vacuum, at 0 K, with the film strained to the substrate. Indices are on the axes of each space group's standard setting. Each crystal was relaxed beforehand in r²SCAN+rVV10 in VASP. The learned potential PET-MAD ranked its faces and endings, and with D3 chose the arrangement, and but for magnetic metals and some other magnets set the film's thinning and inner displacements and each slab's far face, which DFT holds as they are. r²SCAN+rVV10 in our DFT code (PAW, 480 eV, dipole correction) relaxed up to 6 Å on each side of the interface, and the same atoms of each slab alone, for up to three pairs of endings. The values are those of the pair with the highest work of separation less the cost of its two cuts, which is the potential's less what the bare slabs gain in DFT. Band edges are those of the unstrained bulk crystals in HSE06, plus any spin–orbit shift from r²SCAN in VASP, lined up by the atoms' potentials in each slab's middle, and followed to the interface along any field there.", "check_against_measurements": {"summary": "The valence offsets were compared with published measurements on 103 pairs, whatever face was measured, and the conduction offsets on 40, many of them derived from measured gaps. They were 0.91 and 0.93 eV off (root mean square). Half of the valence offsets were within 0.38 eV, but 19 missed by over 1 eV, and the worst by 3.9 eV. Sorted afterwards, those with a face that is said to be made neutral by a partly filled plane, or with a warning of a field, did no better than predicting no change, and those with a gap of over 6 eV were about 1.2 eV off. The work and the dipole are unchecked. About a fifth of the library was added after this comparison: most of its magnets, ordered alloys and semimetals, every crystal of over 24 atoms, and those with Pr, Nd or a noble gas.", "properties": {"valence offset": {"bar": "missed, with a mean error in a change of 0.92 eV, against a bar of 0.35 and 1.76 for predicting no change", "least_change_taken_as_resolved": "0.95 eV"}, "conduction offset": {"bar": "missed, with a mean error in a change of 0.70 eV, against a bar of 0.35 and 1.42 for predicting no change", "least_change_taken_as_resolved": "0.95 eV"}}}, "known_limit": "Our DFT code often warns that a k-mesh, which is shifted off Γ, lacks the crystal's symmetry. For 107 bulk crystals with that warning, the HSE06 gaps were within 0.1 eV of VASP's. Its effect on the slabs is untested.", "warnings": ["Nothing tests how far the two crystals would react in time, or whether this interface could be grown. Other faces, endings or oxygen contents can give very different values."], "substrate": {"formula": "Cu2SiSe3", "space_group": "Cc", "lattice_lengths_A": [6.653, 11.686, 6.659], "face": "(010)", "cells_in_the_ending": 1, "outer_planes_before_relaxing": "CuSiSe₂, Cu₂Se₂ at 2.0 Å", "on_the_relaxed_bare_face": "each element's outermost atom lies at a depth of 0.0 Å for Se, 0.9 Å for Si and 1.0 Å for Cu", "hse06_gap_eV": 1.41, "r2scan_rvv10_gap_without_spin_orbit_coupling_eV": 0.71, "spin_orbit_coupling_included": true, "bare_ionisation_energy_eV": 5.52, "bare_electron_affinity_eV": 4.11}, "film": {"formula": "Ga2Te5", "space_group": "I4/m", "lattice_lengths_A": [8.016, 8.016, 6.861], "face": "(101)", "cells_in_the_ending": 1, "outer_planes_before_relaxing": "Te, Ga at 0.4 Å, Te at 0.8 Å, Te at 1.7 Å", "on_the_relaxed_bare_face": "each element's outermost atom lies at a depth of 0.0 Å for Te and 1.4 Å for Ga", "note": "The lattice lengths are the unstrained crystal's, and the bare levels the strained film's.", "hse06_gap_eV": 1.5, "r2scan_rvv10_gap_without_spin_orbit_coupling_eV": 1.18, "spin_orbit_coupling_included": true, "bare_ionisation_energy_eV": 5.41, "bare_electron_affinity_eV": 3.92}, "fit": "1 cell of Ga₂Te₅(101) on 1 of Cu₂SiSe₃(010), with [1-1-1] along [100], in 42.0 Å² and 83 atoms; the film is strained by +2.4% and −2.9% in the plane and +0.1% along its normal", "values": {"valence_offset_eV": -0.38, "conduction_offset_eV": -0.3, "work_of_separation_J_per_m2": 0.73, "shortest_distance_across_A": 2.46, "interface_dipole_eV": -0.49, "alignment": "staggered (type II), with the lower conduction edge in Ga₂Te₅ and the higher valence edge in Cu₂SiSe₃"}, "standard_errors": {}, "definitions": {"valence_offset_eV": "The film's valence edge less the substrate's.", "conduction_offset_eV": "The film's conduction edge less the substrate's.", "work_of_separation_J_per_m2": "The energy to part the interface into two relaxed slabs, with the film still strained.", "shortest_distance_across_A": "The shortest distance between an atom of the substrate and one of the film.", "interface_dipole_eV": "How far joining raises the film's levels against the substrate's, from where a common vacuum level puts them."}, "search": ["the learned potential PET-MAD, with D3's dispersion, relaxed 32 placings, and has a work of separation of 0.76 J/m² for this one", "Cu₂SiSe₃ ends, before relaxing and in one cell of its face, in CuSiSe₂, Cu₂Se₂ at 2.0 Å", "Ga₂Te₅ ends, before relaxing and in one cell of its face, in Te, Ga at 0.4 Å, Te at 0.8 Å, Te at 1.7 Å"], "other_endings": [], "bonding": "shortest distance across 2.46 Å (Ga–Se, the film's atom first); contacts within 1.17 times their covalent radii and 0.7 Å of both atoms' shortest: Ga–Se 2.4 per nm² at 2.46 Å, Te–Si 2.4 per nm² at 2.58 Å", "structure": {"cell_A": [[6.653, 0.0, 0.0], [2.108, 6.317, 0.0], [0.0, 0.0, 61.44]], "symbols": "Se Se Si Cu Se Cu Cu Se Cu Si Se Se Se Se Si Cu Se Cu Cu Se Cu Si Se Se Se Se Si Cu Se Cu Cu Se Cu Si Se Se Se Se Si Cu Se Cu Cu Se Cu Si Se Se Te Ga Te Te Te Ga Te Te Ga Te Te Te Ga Te Te Ga Te Te Te Ga Te Te Ga Te Te Te Ga Te Te Ga Te Te Te Ga Te", "substrate_atoms": 48, "positions_from_the_learned_potential_A": [[4.48, 5.41, 6.59], [6.72, 2.44, 6.75], [4.84, 3.4, 7.45], [0.56, 0.26, 7.6], [3.4, 2.3, 8.75], [5.36, 6.15, 8.69], [1.1, 3.07, 8.84], [7.73, 5.5, 8.96], [4.36, 3.16, 10.75], [2.21, 6.16, 10.78], [4.39, 5.55, 10.81], [6.66, 2.24, 10.86], [7.71, 5.4, 12.71], [3.35, 2.39, 12.78], [1.18, 3.01, 12.78], [5.43, 6.31, 12.8], [6.69, 2.36, 14.61], [2.16, 6.3, 14.65], [4.44, 3.14, 14.77], [4.42, 5.52, 14.8], [1.05, 3.16, 16.61], [5.56, 6.16, 16.64], [7.73, 5.54, 16.64], [3.33, 2.25, 16.71], [4.38, 5.4, 18.55], [6.68, 2.39, 18.62], [4.51, 3.01, 18.62], [2.11, 6.31, 18.64], [3.37, 2.36, 20.46], [5.49, 6.3, 20.49], [1.11, 3.14, 20.61], [7.75, 5.52, 20.64], [4.38, 3.16, 22.46], [2.23, 6.16, 22.48], [4.4, 5.54, 22.48], [6.65, 2.25, 22.55], [7.7, 5.4, 24.39], [3.34, 2.39, 24.45], [1.17, 3.01, 24.47], [3.33, 0.01, 24.48], [6.68, 2.34, 26.29], [2.11, 6.23, 26.39], [4.46, 3.21, 26.4], [4.4, 5.56, 26.46], [1.41, 3.39, 27.89], [5.54, 6.2, 28.31], [7.72, 5.65, 28.44], [3.46, 2.25, 28.38], [2.96, 1.4, 54.85], [4.17, 3.09, 53.41], [6.55, 4.06, 53.92], [0.76, 1.31, 53.08], [3.27, 4.9, 51.77], [5.89, 5.18, 51.6], [4.7, 1.28, 51.2], [6.85, 4.11, 49.37], [5.68, 0.25, 48.97], [1.63, 0.56, 48.65], [4.33, 4.08, 47.65], [4.91, 1.29, 46.66], [0.87, 1.6, 46.35], [1.8, 4.06, 45.95], [1.8, 0.46, 44.15], [2.73, 2.92, 43.75], [5.34, 3.23, 43.44], [5.93, 0.43, 42.44], [1.97, 3.96, 41.44], [4.58, 4.27, 41.13], [3.4, 0.41, 40.73], [5.5, 3.13, 38.93], [6.44, 5.59, 38.53], [2.39, 5.9, 38.22], [2.98, 3.1, 37.22], [3.56, 0.31, 36.23], [6.17, 0.63, 35.92], [7.1, 3.08, 35.51], [2.63, 5.78, 33.76], [1.41, 1.94, 33.33], [4.03, 2.24, 32.98], [6.76, 5.72, 32.15], [7.27, 2.98, 31.03], [3.24, 3.2, 30.65], [4.18, 5.7, 30.43]], "relaxed_positions_A": [[4.48, 5.41, 6.59], [6.72, 2.44, 6.75], [4.84, 3.4, 7.45], [0.56, 0.26, 7.6], [3.4, 2.3, 8.75], [5.36, 6.15, 8.69], [1.1, 3.07, 8.84], [7.73, 5.5, 8.96], [4.36, 3.16, 10.75], [2.21, 6.16, 10.78], [4.39, 5.55, 10.81], [6.66, 2.24, 10.86], [7.71, 5.4, 12.71], [3.35, 2.39, 12.78], [1.18, 3.01, 12.78], [5.43, 6.31, 12.8], [6.69, 2.36, 14.61], [2.16, 6.3, 14.65], [4.44, 3.14, 14.77], [4.42, 5.52, 14.8], [1.05, 3.16, 16.61], [5.56, 6.16, 16.64], [7.73, 5.54, 16.64], [3.33, 2.25, 16.71], [4.38, 5.4, 18.55], [6.68, 2.39, 18.62], [4.51, 3.01, 18.62], [2.11, 6.31, 18.64], [3.37, 2.36, 20.46], [5.49, 6.3, 20.49], [1.11, 3.14, 20.61], [7.75, 5.52, 20.64], [4.38, 3.16, 22.46], [2.23, 6.16, 22.48], [4.4, 5.54, 22.48], [6.65, 2.25, 22.55], [7.71, 5.4, 24.4], [3.35, 2.39, 24.46], [1.18, 3.0, 24.46], [3.35, 0.0, 24.47], [6.68, 2.34, 26.29], [2.1, 6.24, 26.4], [4.46, 3.21, 26.41], [4.4, 5.56, 26.46], [1.44, 3.41, 27.84], [5.55, 6.19, 28.3], [7.74, 5.65, 28.46], [3.46, 2.25, 28.39], [2.96, 1.41, 54.88], [4.17, 3.1, 53.44], [6.55, 4.07, 53.95], [0.76, 1.32, 53.11], [3.27, 4.91, 51.8], [5.9, 5.19, 51.63], [4.7, 1.29, 51.23], [6.85, 4.11, 49.4], [5.68, 0.25, 49.0], [1.64, 0.56, 48.68], [4.33, 4.08, 47.69], [4.92, 1.29, 46.69], [0.87, 1.61, 46.38], [1.8, 4.07, 45.98], [1.8, 0.47, 44.18], [2.73, 2.92, 43.78], [5.34, 3.23, 43.47], [5.93, 0.44, 42.47], [1.97, 3.96, 41.47], [4.58, 4.28, 41.16], [3.4, 0.42, 40.76], [5.5, 3.14, 38.96], [6.44, 5.59, 38.56], [2.39, 5.91, 38.25], [2.98, 3.11, 37.25], [3.56, 0.32, 36.26], [6.18, 0.63, 35.95], [7.1, 3.09, 35.54], [2.62, 5.78, 33.8], [1.39, 1.94, 33.34], [4.01, 2.23, 33.01], [6.75, 5.73, 32.16], [7.28, 3.0, 31.05], [3.26, 3.19, 30.65], [4.2, 5.7, 30.44]], "largest_force_eV_per_A": 0.022}, "run_times": ["structure search with the learned potential PET-MAD and D3 (83 atoms): 199 s on 16 vCPUs (AMD EPYC).", "r²SCAN+rVV10 potentials and edges of a bulk crystal in our DFT code, 2 runs (7 to 12 atoms): 7 to 14 s each on 16 vCPUs (AMD EPYC, Intel Xeon).", "HSE06 band edges of a bulk crystal in our DFT code, 2 runs (7 to 12 atoms): 8 to 31 s each on 16 vCPUs (AMD EPYC).", "r²SCAN+rVV10 relaxation of a slab in our DFT code, 3 runs (35 to 83 atoms): 72 to 504 s each on 16 vCPUs (Intel Xeon).", "r²SCAN+rVV10 single point of a slab in our DFT code, 3 runs (35 to 83 atoms): 29 to 275 s each on 16 vCPUs (AMD EPYC, Intel Xeon)."]}